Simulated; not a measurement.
{"title": "Al (adatom) + Si (top layer) → Al (top layer) + Si (adatom), on Si(001)-2×1, strained by −1.5% in its plane", "sort": "incorporation of an adatom", "process": "epitaxy on Si from the vapour, or its doping, pretreatment or contamination", "equation": "Al (adatom) + Si (top layer) → Al (top layer) + Si (adatom)", "surface": "Si(001)-2×1, strained by −1.5% in its plane: rows of dimers, eight to a cell. It is clean.", "series": [{"series": "incorporation of an adatom, as the strain changes (dopant: Al; crystal: Si; face: (001)-2×1; cover: none)", "what_changes": "the strain", "here": "strained by −1.5% in its plane"}, {"series": "incorporation of an adatom, as the dopant changes (crystal: Si; face: (001)-2×1; cover: none; strain: strained by −1.5% in its plane)", "what_changes": "the dopant", "here": "Al"}], "method": {"slab": "The slab has 7 atomic layers, and was built, before its strain, at the bulk's r²SCAN+rVV10 lattice constants. Its lowest two layers are held, as is the underside's ending of H. The top's reconstruction and cover were chosen, and weren't tested against others. For this record DFT relaxed all but the 64 held atoms of the slab's 145 (AlSi₁₁₂H₃₂), in a periodic cell of 15.14 by 15.14 Å at 90° (2.29 nm²) that is 25 Å high.", "dft": "Plane-wave PAW DFT in our DFT code, with a cutoff of 510 eV (around which the plane waves fade out), the single k-point (0.25, 0.25), Gaussian smearing of 0.02 eV and a dipole correction. Structures were converged on r²SCAN+rVV10's own forces, to 0.03 eV/Å unless a doubt says otherwise, by our optimiser, in which a learned potential only chooses the next point. Each energy is then a single point with a search for lower electronic states, magnetic ones included. The values in HSE06-D3(BJ), rev-vdW-DF2 and RPBE are such single points on r²SCAN+rVV10's structures, and not those methods' own minima or saddles. RPBE has no dispersion term, so can put a state that dispersion binds, as it does a large adsorbed molecule, far too high.", "search": "Where a state's sites or forms were searched, that was done with the potential PET-MAD (PET-MAD-S 1.6, learned from r²SCAN without spin), with D3(BJ) added. DFT relaxed the lowest few, and its lowest is given, passing over any that were seen to have split or swapped atoms. A lower form may exist.", "warnings": "The optimiser's points go through the program's interface for dynamics, which can warn of a trajectory's energy whenever the search jumps to an unrelated structure. A real change of electronic state at a given structure shows against its single point, and is then listed as a doubt."}, "known_errors": ["This sort of energy hasn't been checked against measurements.", "On our structures, mostly of non-metals, VASP's single points repeated 133 of r²SCAN+rVV10's barriers to 0.008 eV on average (1% of their mean size), and 159 reaction energies to 0.012 eV (1%). A finer k-mesh moved such values by under 0.01 eV on average (under 1%), and by 0.17 eV at most.", "Energies are electronic ones, extrapolated to no smearing, with no zero-point, thermal or entropy terms and no spin–orbit coupling. They hold for this slab and coverage, and the slab's size wasn't varied for this case."], "values": [{"quantity": "incorporation energy", "definition": "The change in energy as an adatom of Al and one Si atom of the top layer swap roles, which is negative where that is favoured. Each adatom is in the lowest place that was found near the site, other than those in which it enters the lattice, which can be lower. No path between the two was calculated.", "eV": {"r²SCAN+rVV10": 0.03, "HSE06-D3(BJ)": 0.04, "rev-vdW-DF2": 0.1, "RPBE": 0.08}, "agreement": "The slab's 3 methods with dispersion agree on the sign, and span 0.07 eV."}], "notes": ["HSE06-D3(BJ)'s values are less sure, since the program warned of the state “Al as an adatom” and the state “Al in the top layer, and the Si atom that it displaced as an adatom nearby” (dispersion reference change)."], "states": {"about": "All of these are r²SCAN+rVV10's, unless a key names another method. An atom's number is its place in the cell, and a bonded neighbour is any atom within about 1.3 times the sum of the covalent radii, which at a saddle can be a mere contact. Bader's charges are left out where their basins were doubtful, and on a slab with covalent bonds between like atoms, where their signs can mislead. Löwdin's are on another scale, and are too positive by the electrons that their orbitals miss, as their mean shows. Atoms' moments are Hirshfeld's. A slab's gap and edges are those of the whole thin slab at its k-points, surface states and underside included, so they aren't the material's own. Those points omit Γ, so they can overstate even the slab's gap, and serve only to compare states. The dipole is the whole cell's, and is positive where its positive end is on top.", "each": [{"state": "Al as an adatom", "formula": "AlSi₁₁₂H₃₂", "forms_relaxed_by_dft": 8, "bonded_neighbours_Å": {"Al145": "Si7 2.46, Si11 2.46, Si23 2.77", "Si11": "Si27 2.34, Si23 2.37, Si12 2.39, Al145 2.46"}, "loewdin_charges_e": {"Al145": 0.35, "Si11": -0.03, "mean of all atoms": 0.04}, "moments_muB": {"cell": 1.0, "Si12": 0.57}, "gap_eV": {"r²SCAN+rVV10": 0.61, "HSE06-D3(BJ)": 0.97}, "band_edges_from_the_vacuum_eV": {"r²SCAN+rVV10": {"highest_filled": -5.09, "lowest_empty": -4.47}, "HSE06-D3(BJ)": {"highest_filled": -5.22, "lowest_empty": -4.25}}, "dipole_e_Å": -0.1, "positions_Å": "Si7 8.45 3.80 14.92; Si11 8.34 7.52 15.01; Si12 10.73 7.54 14.97; Si23 7.73 5.67 13.66; Si27 7.64 9.44 13.87; Al145 7.73 5.60 16.43"}, {"state": "Al in the top layer, and the Si atom that it displaced as an adatom nearby", "formula": "AlSi₁₁₂H₃₂", "forms_relaxed_by_dft": 8, "bonded_neighbours_Å": {"Si145": "Si4 2.35, Si16 2.38, Si32 2.40", "Al11": "Si12 2.42, Si27 2.45, Si23 2.45"}, "loewdin_charges_e": {"Si145": 0.0, "Al11": 0.3, "mean of all atoms": 0.04}, "moments_muB": {"cell": 1.0, "Si8": 0.46}, "gap_eV": {"r²SCAN+rVV10": 0.55, "HSE06-D3(BJ)": 0.86}, "band_edges_from_the_vacuum_eV": {"r²SCAN+rVV10": {"highest_filled": -5.22, "lowest_empty": -4.67}, "HSE06-D3(BJ)": {"highest_filled": -5.37, "lowest_empty": -4.51}}, "dipole_e_Å": -0.2, "positions_Å": "Si4 10.45 14.97 15.13; Al11 8.89 7.62 14.85; Si12 11.21 7.60 15.55; Si16 10.72 11.45 15.12; Si23 7.60 5.77 13.89; Si27 7.62 9.47 13.86; Si32 11.35 13.25 13.65; Si145 11.90 13.33 15.98"}]}, "run_times": ["relaxations with the learned potential PET-MAD and D3(BJ), 2 runs (145 atoms): 360 to 632 s each on 8 vCPUs (AMD EPYC).", "r²SCAN+rVV10 relaxation in our DFT code, with the learned potential PET-MAD choosing the steps, 16 runs (145 atoms): 225 to 783 s each on 16 vCPUs (AMD EPYC, Intel Xeon).", "r²SCAN+rVV10 single point in our DFT code, with a search for lower electronic states, 16 runs (145 atoms): 118 to 213 s each on 16 vCPUs (AMD EPYC).", "rev-vdW-DF2 single point in our DFT code, with a search for lower electronic states, 2 runs (145 atoms): 110 to 113 s each on 16 vCPUs (AMD EPYC).", "RPBE single point in our DFT code, with a search for lower electronic states, 2 runs (145 atoms): 85 to 89 s each on 16 vCPUs (AMD EPYC).", "HSE06-D3(BJ) single point in our DFT code, with a search for lower electronic states, 2 runs (145 atoms): 21 to 24 s each on one H200."]}